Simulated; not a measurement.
{"series": "Diffusion of the Al interstitial along interfaces of NiAl (CsCl type)", "what_changes": "the liner or cap", "about": "These values are gathered from the members' own records, and the series may have further members that aren't given here. A pair of members is compared in the methods that have both. The methods disagree on it if two put it in opposite orders, each by more than any stated margin, and it's otherwise too close to tell if one is within that margin. Signs are counted likewise. A percentage is null where the mean size is within the margin. Agreement between methods doesn't show that they're right.", "quantities": [{"quantity": "migration barrier in the easiest direction, in eV", "methods_and_checks": [{"for": ["coincidence interface of NiAl(110) with N-terminated wurtzite AlN(000-1)", "coincidence interface of NiAl(110) with O-terminated α-quartz SiO2(0001)", "coincidence interface of NiAl(110) with Ru(0001)", "coincidence interface of NiAl(110) with Si-terminated 3C-SiC(111)", "coincidence interface of NiAl(110) with Ta-terminated WC-type TaN(0001)", "coincidence interface of NiAl(110) with bcc Ta(110)"], "about": "r²SCAN forms and saddles in the DFT code, from a learned potential's search, with the other methods as single points on those structures, scaled to their own lattices. They're at 0 K, with one defect in a small periodic cell. Each migration barrier counts from the lowest state in its own cell, so an interface that binds the mover can have a higher one than the crystal and still carry more. A migration barrier leaves out the cost of forming the defect. Antisites weren't sought beside a guest, while one of the host's own defects stands for any small group that was found with that atom less or more. Guests weren't tried inside the liner or cap. This sort missed its lab check, of activation energies along wires' interfaces. Differences between liners or caps were off by 0.39 eV, or 128% of their measured size. Real liners and caps are often amorphous, and ours are crystals."}, {"for": ["coincidence interface of NiAl(110) with two sheets of graphene"], "about": "r²SCAN+rVV10 forms and saddles in the DFT code, from a learned potential's search, with the other methods as single points on those structures, scaled to their own lattices. They're at 0 K, with one defect in a small periodic cell. Each migration barrier counts from the lowest state in its own cell, so an interface that binds the mover can have a higher one than the crystal and still carry more. A migration barrier leaves out the cost of forming the defect. Antisites weren't sought beside a guest, while one of the host's own defects stands for any small group that was found with that atom less or more. Guests weren't tried inside the liner or cap. This sort missed its lab check, of activation energies along wires' interfaces. Differences between liners or caps were off by 0.39 eV, or 128% of their measured size. Real liners and caps are often amorphous, and ours are crystals."}], "members": [{"member": "coincidence interface of NiAl(110) with N-terminated wurtzite AlN(000-1)", "note": "At the interface its lowest form is Al on Ni and what that has displaced, which in r²SCAN is 0.34 eV under the lowest listed one with no antisite. In the perfect crystal its lowest form is Al on Ni and what that has displaced, which in r²SCAN is 0.22 eV under the lowest listed one with no antisite. For the Al interstitial, at the interface: its lowest form has an atom on another element's site, and might come apart. For the Al interstitial, at the interface: its highest hop along [1-10] moves 6 atoms at once, by 7.3 Å in all, in a cell only 8.1 Å wide, so its barrier may depend on that width. The clean interface already has Ni on a site of the crystal's Al (2.8 Å from the plane). Sites here are named by their atoms in the clean cell. So a guest or vacancy in such an atom's place is really on the other sublattice, and its binding includes that antisite's removal, while the other element in its place restores the crystal's order.", "r²SCAN": 1.93, "PBEsol": 1.74, "RPBE": 1.65}, {"member": "coincidence interface of NiAl(110) with O-terminated α-quartz SiO2(0001)", "note": "In the perfect crystal its lowest form is Al on Ni and what that has displaced, which in r²SCAN is 0.22 eV under the lowest listed one with no antisite. The clean interface already has Ni on sites of the crystal's Al (1.3 to 1.6 Å from the plane). Sites here are named by their atoms in the clean cell. So a guest or vacancy in such an atom's place is really on the other sublattice, and its binding includes that antisite's removal, while the other element in its place restores the crystal's order.", "r²SCAN": 1.6, "PBEsol": 1.49, "RPBE": 1.71}, {"member": "coincidence interface of NiAl(110) with Ru(0001)", "note": "At the interface its lowest form is Al on Ni and what that has displaced, which in r²SCAN is 0.11 eV under the lowest listed one with no antisite. In the perfect crystal its lowest form is Al on Ni and what that has displaced, which in r²SCAN is 0.22 eV under the lowest listed one with no antisite. For the Al interstitial, at the interface: its lowest form has an atom on another element's site, and might come apart. For the Al interstitial, at the interface: its highest hop along [1-10] moves 8 atoms at once, by 8.8 Å in all, in a cell only 8.1 Å wide, so its barrier may depend on that width.", "r²SCAN": 0.73, "PBEsol": 0.66, "RPBE": 0.53}, {"member": "coincidence interface of NiAl(110) with Si-terminated 3C-SiC(111)", "note": "At the interface its lowest form is Al on Ni and what that has displaced, which in r²SCAN is 0.41 eV under the lowest listed one with no antisite. In the perfect crystal its lowest form is Al on Ni and what that has displaced, which in r²SCAN is 0.22 eV under the lowest listed one with no antisite. For the Al interstitial, at the interface: in this narrow cell it can travel through its periodic image, by a closed row of displaced atoms or by leaving a part of itself behind, which is no lone defect's route. Such forms, and the hops whose proposed paths do so, were set aside. For the Al interstitial, at the interface: its lowest form has an atom on another element's site, and might come apart. For the Al interstitial, at the interface: its route along [1-10] passes a form with an atom on another element's site, and such routes weren't sought systematically.", "r²SCAN": 1.42, "PBEsol": 1.38, "RPBE": 1.18}, {"member": "coincidence interface of NiAl(110) with Ta-terminated WC-type TaN(0001)", "note": "In the perfect crystal its lowest form is Al on Ni and what that has displaced, which in r²SCAN is 0.22 eV under the lowest listed one with no antisite. For the Al interstitial, at the interface: its route along [001] passes a form with an atom on another element's site, and such routes weren't sought systematically.", "r²SCAN": 1.72, "PBEsol": 1.69, "RPBE": 1.59}, {"member": "coincidence interface of NiAl(110) with bcc Ta(110)", "note": "In the perfect crystal its lowest form is Al on Ni and what that has displaced, which in r²SCAN is 0.22 eV under the lowest listed one with no antisite. For the Al interstitial, at the interface: the host can rebuild around it into a structure that is 0.22 eV lower in r²SCAN, at the relaxations' settings. That was set aside, so its forms here are only metastable, and a route through rebuilt ones might have a lower top.", "r²SCAN": 1.93, "PBEsol": 1.71, "RPBE": 1.68}, {"member": "coincidence interface of NiAl(110) with two sheets of graphene", "note": "In the perfect crystal its lowest form is Al on Ni and what that has displaced, which in r²SCAN+rVV10 is 0.23 eV under the lowest listed one with no antisite. For the Al interstitial, at the interface: in RPBE+D4, the point that the search took for its top along [001] lies under its lowest form or another point of that route, so no barrier is given, nor any value that this route might decide. For the Al interstitial, at the interface: in RPBE+D4, the program warns that its dispersion energy at its highest point along [001] may not compare with other structures'.", "r²SCAN+rVV10": 0.72, "rev-vdW-DF2": 0.67}], "agreement": {"margin": 0.05, "all methods": {"on_each_member's_sign": {"agree": 7, "disagree": 0}, "on_each_pair's_order": {"agree": 9, "disagree": 2, "too_close_to_tell": 4}}, "PBEsol against r²SCAN": {"on_each_member's_sign": {"agree": 6, "disagree": 0}, "on_each_pair's_order": {"agree": 12, "disagree": 0, "too_close_to_tell": 3}, "mean_difference": -0.11, "mean_absolute_difference_as_percent_of_the_mean_size": 7.1, "mean_absolute_difference_in_changes_between_members_as_percent_of_their_mean_size": 18.8}, "RPBE against r²SCAN": {"on_each_member's_sign": {"agree": 6, "disagree": 0}, "on_each_pair's_order": {"agree": 11, "disagree": 2, "too_close_to_tell": 2}, "mean_difference": -0.165, "mean_absolute_difference_as_percent_of_the_mean_size": 13.0, "mean_absolute_difference_in_changes_between_members_as_percent_of_their_mean_size": 30.7}}}, {"quantity": "segregation energy of the lowest state, in eV (negative where it's bound)", "methods_and_checks": [{"for": ["coincidence interface of NiAl(110) with N-terminated wurtzite AlN(000-1)", "coincidence interface of NiAl(110) with O-terminated α-quartz SiO2(0001)", "coincidence interface of NiAl(110) with Ru(0001)", "coincidence interface of NiAl(110) with Si-terminated 3C-SiC(111)", "coincidence interface of NiAl(110) with Ta-terminated WC-type TaN(0001)", "coincidence interface of NiAl(110) with bcc Ta(110)"], "about": "r²SCAN forms and saddles in the DFT code, from a learned potential's search, with the other methods as single points on those structures, scaled to their own lattices. They're at 0 K, with one defect in a small periodic cell. Each migration barrier counts from the lowest state in its own cell, so an interface that binds the mover can have a higher one than the crystal and still carry more. A migration barrier leaves out the cost of forming the defect. Antisites weren't sought beside a guest, while one of the host's own defects stands for any small group that was found with that atom less or more. Guests weren't tried inside the liner or cap. This sort missed its lab check, of activation energies along wires' interfaces. Differences between liners or caps were off by 0.39 eV, or 128% of their measured size. Real liners and caps are often amorphous, and ours are crystals."}, {"for": ["coincidence interface of NiAl(110) with two sheets of graphene"], "about": "r²SCAN+rVV10 forms and saddles in the DFT code, from a learned potential's search, with the other methods as single points on those structures, scaled to their own lattices. They're at 0 K, with one defect in a small periodic cell. Each migration barrier counts from the lowest state in its own cell, so an interface that binds the mover can have a higher one than the crystal and still carry more. A migration barrier leaves out the cost of forming the defect. Antisites weren't sought beside a guest, while one of the host's own defects stands for any small group that was found with that atom less or more. Guests weren't tried inside the liner or cap. This sort missed its lab check, of activation energies along wires' interfaces. Differences between liners or caps were off by 0.39 eV, or 128% of their measured size. Real liners and caps are often amorphous, and ours are crystals."}], "members": [{"member": "coincidence interface of NiAl(110) with N-terminated wurtzite AlN(000-1)", "note": "At the interface its lowest form is Al on Ni and what that has displaced, which in r²SCAN is 0.34 eV under the lowest listed one with no antisite. In the perfect crystal its lowest form is Al on Ni and what that has displaced, which in r²SCAN is 0.22 eV under the lowest listed one with no antisite. For the Al interstitial, at the interface: its lowest form has an atom on another element's site, and might come apart. For the Al interstitial, at the interface: its highest hop along [1-10] moves 6 atoms at once, by 7.3 Å in all, in a cell only 8.1 Å wide, so its barrier may depend on that width. For the Al interstitial, in the perfect crystal: its lowest form has an atom on another element's site, and might come apart. The clean interface already has Ni on a site of the crystal's Al (2.8 Å from the plane). Sites here are named by their atoms in the clean cell. So a guest or vacancy in such an atom's place is really on the other sublattice, and its binding includes that antisite's removal, while the other element in its place restores the crystal's order.", "r²SCAN": -5.29, "PBEsol": -5.19, "RPBE": -4.7}, {"member": "coincidence interface of NiAl(110) with O-terminated α-quartz SiO2(0001)", "note": "In the perfect crystal its lowest form is Al on Ni and what that has displaced, which in r²SCAN is 0.22 eV under the lowest listed one with no antisite. For the Al interstitial, in the perfect crystal: its lowest form has an atom on another element's site, and might come apart. The clean interface already has Ni on sites of the crystal's Al (1.3 to 1.6 Å from the plane). Sites here are named by their atoms in the clean cell. So a guest or vacancy in such an atom's place is really on the other sublattice, and its binding includes that antisite's removal, while the other element in its place restores the crystal's order.", "r²SCAN": -6.37, "PBEsol": -6.08, "RPBE": -5.78}, {"member": "coincidence interface of NiAl(110) with Ru(0001)", "note": "At the interface its lowest form is Al on Ni and what that has displaced, which in r²SCAN is 0.11 eV under the lowest listed one with no antisite. In the perfect crystal its lowest form is Al on Ni and what that has displaced, which in r²SCAN is 0.22 eV under the lowest listed one with no antisite. For the Al interstitial, at the interface: its lowest form has an atom on another element's site, and might come apart. For the Al interstitial, at the interface: its highest hop along [1-10] moves 8 atoms at once, by 8.8 Å in all, in a cell only 8.1 Å wide, so its barrier may depend on that width. For the Al interstitial, in the perfect crystal: its lowest form has an atom on another element's site, and might come apart.", "r²SCAN": -3.08, "PBEsol": -3.03, "RPBE": -2.86}, {"member": "coincidence interface of NiAl(110) with Si-terminated 3C-SiC(111)", "note": "At the interface its lowest form is Al on Ni and what that has displaced, which in r²SCAN is 0.41 eV under the lowest listed one with no antisite. In the perfect crystal its lowest form is Al on Ni and what that has displaced, which in r²SCAN is 0.22 eV under the lowest listed one with no antisite. For the Al interstitial, at the interface: in this narrow cell it can travel through its periodic image, by a closed row of displaced atoms or by leaving a part of itself behind, which is no lone defect's route. Such forms, and the hops whose proposed paths do so, were set aside. For the Al interstitial, at the interface: its lowest form has an atom on another element's site, and might come apart. For the Al interstitial, at the interface: its route along [1-10] passes a form with an atom on another element's site, and such routes weren't sought systematically. For the Al interstitial, in the perfect crystal: its lowest form has an atom on another element's site, and might come apart.", "r²SCAN": -3.8, "PBEsol": -3.74, "RPBE": -3.44}, {"member": "coincidence interface of NiAl(110) with Ta-terminated WC-type TaN(0001)", "note": "In the perfect crystal its lowest form is Al on Ni and what that has displaced, which in r²SCAN is 0.22 eV under the lowest listed one with no antisite. For the Al interstitial, at the interface: its route along [001] passes a form with an atom on another element's site, and such routes weren't sought systematically. For the Al interstitial, in the perfect crystal: its lowest form has an atom on another element's site, and might come apart.", "r²SCAN": -3.47, "PBEsol": -3.49, "RPBE": -3.33}, {"member": "coincidence interface of NiAl(110) with bcc Ta(110)", "note": "In the perfect crystal its lowest form is Al on Ni and what that has displaced, which in r²SCAN is 0.22 eV under the lowest listed one with no antisite. For the Al interstitial, at the interface: the host can rebuild around it into a structure that is 0.22 eV lower in r²SCAN, at the relaxations' settings. That was set aside, so its forms here are only metastable, and a route through rebuilt ones might have a lower top. For the Al interstitial, in the perfect crystal: its lowest form has an atom on another element's site, and might come apart.", "r²SCAN": -3.29, "PBEsol": -3.29, "RPBE": -3.08}, {"member": "coincidence interface of NiAl(110) with two sheets of graphene", "note": "In the perfect crystal its lowest form is Al on Ni and what that has displaced, which in r²SCAN+rVV10 is 0.23 eV under the lowest listed one with no antisite. For the Al interstitial, at the interface: in RPBE+D4, the point that the search took for its top along [001] lies under its lowest form or another point of that route, so no barrier is given, nor any value that this route might decide. For the Al interstitial, at the interface: in RPBE+D4, the program warns that its dispersion energy at its highest point along [001] may not compare with other structures'. For the Al interstitial, in the perfect crystal: its lowest form has an atom on another element's site, and might come apart.", "r²SCAN+rVV10": -4.8, "rev-vdW-DF2": -4.32, "RPBE+D4": -4.67}], "agreement": {"margin": 0.05, "all methods": {"on_each_member's_sign": {"agree": 7, "disagree": 0}, "on_each_pair's_order": {"agree": 15, "disagree": 0}}, "PBEsol against r²SCAN": {"on_each_member's_sign": {"agree": 6, "disagree": 0}, "on_each_pair's_order": {"agree": 15, "disagree": 0}, "mean_difference": 0.08, "mean_absolute_difference_as_percent_of_the_mean_size": 2.1, "mean_absolute_difference_in_changes_between_members_as_percent_of_their_mean_size": 8.2}, "RPBE against r²SCAN": {"on_each_member's_sign": {"agree": 6, "disagree": 0}, "on_each_pair's_order": {"agree": 15, "disagree": 0}, "mean_difference": 0.352, "mean_absolute_difference_as_percent_of_the_mean_size": 8.3, "mean_absolute_difference_in_changes_between_members_as_percent_of_their_mean_size": 15.5}}}, {"quantity": "migration barrier in the easiest direction less the perfect crystal's, in eV", "methods_and_checks": [{"for": ["coincidence interface of NiAl(110) with N-terminated wurtzite AlN(000-1)", "coincidence interface of NiAl(110) with O-terminated α-quartz SiO2(0001)", "coincidence interface of NiAl(110) with Ru(0001)", "coincidence interface of NiAl(110) with Si-terminated 3C-SiC(111)", "coincidence interface of NiAl(110) with Ta-terminated WC-type TaN(0001)", "coincidence interface of NiAl(110) with bcc Ta(110)"], "about": "r²SCAN forms and saddles in the DFT code, from a learned potential's search, with the other methods as single points on those structures, scaled to their own lattices. They're at 0 K, with one defect in a small periodic cell. Each migration barrier counts from the lowest state in its own cell, so an interface that binds the mover can have a higher one than the crystal and still carry more. A migration barrier leaves out the cost of forming the defect. Antisites weren't sought beside a guest, while one of the host's own defects stands for any small group that was found with that atom less or more. Guests weren't tried inside the liner or cap. This sort missed its lab check, of activation energies along wires' interfaces. Differences between liners or caps were off by 0.39 eV, or 128% of their measured size. Real liners and caps are often amorphous, and ours are crystals."}, {"for": ["coincidence interface of NiAl(110) with two sheets of graphene"], "about": "r²SCAN+rVV10 forms and saddles in the DFT code, from a learned potential's search, with the other methods as single points on those structures, scaled to their own lattices. They're at 0 K, with one defect in a small periodic cell. Each migration barrier counts from the lowest state in its own cell, so an interface that binds the mover can have a higher one than the crystal and still carry more. A migration barrier leaves out the cost of forming the defect. Antisites weren't sought beside a guest, while one of the host's own defects stands for any small group that was found with that atom less or more. Guests weren't tried inside the liner or cap. This sort missed its lab check, of activation energies along wires' interfaces. Differences between liners or caps were off by 0.39 eV, or 128% of their measured size. Real liners and caps are often amorphous, and ours are crystals."}], "members": [{"member": "coincidence interface of NiAl(110) with N-terminated wurtzite AlN(000-1)", "note": "At the interface its lowest form is Al on Ni and what that has displaced, which in r²SCAN is 0.34 eV under the lowest listed one with no antisite. In the perfect crystal its lowest form is Al on Ni and what that has displaced, which in r²SCAN is 0.22 eV under the lowest listed one with no antisite. For the Al interstitial, at the interface: its lowest form has an atom on another element's site, and might come apart. For the Al interstitial, at the interface: its highest hop along [1-10] moves 6 atoms at once, by 7.3 Å in all, in a cell only 8.1 Å wide, so its barrier may depend on that width. For the Al interstitial, in the perfect crystal: its lowest form has an atom on another element's site, and might come apart. The clean interface already has Ni on a site of the crystal's Al (2.8 Å from the plane). Sites here are named by their atoms in the clean cell. So a guest or vacancy in such an atom's place is really on the other sublattice, and its binding includes that antisite's removal, while the other element in its place restores the crystal's order.", "r²SCAN": 1.55, "PBEsol": 1.42, "RPBE": 1.36}, {"member": "coincidence interface of NiAl(110) with O-terminated α-quartz SiO2(0001)", "note": "In the perfect crystal its lowest form is Al on Ni and what that has displaced, which in r²SCAN is 0.22 eV under the lowest listed one with no antisite. For the Al interstitial, in the perfect crystal: its lowest form has an atom on another element's site, and might come apart. The clean interface already has Ni on sites of the crystal's Al (1.3 to 1.6 Å from the plane). Sites here are named by their atoms in the clean cell. So a guest or vacancy in such an atom's place is really on the other sublattice, and its binding includes that antisite's removal, while the other element in its place restores the crystal's order.", "r²SCAN": 1.23, "PBEsol": 1.16, "RPBE": 1.42}, {"member": "coincidence interface of NiAl(110) with Ru(0001)", "note": "At the interface its lowest form is Al on Ni and what that has displaced, which in r²SCAN is 0.11 eV under the lowest listed one with no antisite. In the perfect crystal its lowest form is Al on Ni and what that has displaced, which in r²SCAN is 0.22 eV under the lowest listed one with no antisite. For the Al interstitial, at the interface: its lowest form has an atom on another element's site, and might come apart. For the Al interstitial, at the interface: its highest hop along [1-10] moves 8 atoms at once, by 8.8 Å in all, in a cell only 8.1 Å wide, so its barrier may depend on that width. For the Al interstitial, in the perfect crystal: its lowest form has an atom on another element's site, and might come apart.", "r²SCAN": 0.35, "PBEsol": 0.33, "RPBE": 0.24}, {"member": "coincidence interface of NiAl(110) with Si-terminated 3C-SiC(111)", "note": "At the interface its lowest form is Al on Ni and what that has displaced, which in r²SCAN is 0.41 eV under the lowest listed one with no antisite. In the perfect crystal its lowest form is Al on Ni and what that has displaced, which in r²SCAN is 0.22 eV under the lowest listed one with no antisite. For the Al interstitial, at the interface: in this narrow cell it can travel through its periodic image, by a closed row of displaced atoms or by leaving a part of itself behind, which is no lone defect's route. Such forms, and the hops whose proposed paths do so, were set aside. For the Al interstitial, at the interface: its lowest form has an atom on another element's site, and might come apart. For the Al interstitial, at the interface: its route along [1-10] passes a form with an atom on another element's site, and such routes weren't sought systematically. For the Al interstitial, in the perfect crystal: its lowest form has an atom on another element's site, and might come apart.", "r²SCAN": 1.04, "PBEsol": 1.05, "RPBE": 0.89}, {"member": "coincidence interface of NiAl(110) with Ta-terminated WC-type TaN(0001)", "note": "In the perfect crystal its lowest form is Al on Ni and what that has displaced, which in r²SCAN is 0.22 eV under the lowest listed one with no antisite. For the Al interstitial, at the interface: its route along [001] passes a form with an atom on another element's site, and such routes weren't sought systematically. For the Al interstitial, in the perfect crystal: its lowest form has an atom on another element's site, and might come apart.", "r²SCAN": 1.35, "PBEsol": 1.36, "RPBE": 1.3}, {"member": "coincidence interface of NiAl(110) with bcc Ta(110)", "note": "In the perfect crystal its lowest form is Al on Ni and what that has displaced, which in r²SCAN is 0.22 eV under the lowest listed one with no antisite. For the Al interstitial, at the interface: the host can rebuild around it into a structure that is 0.22 eV lower in r²SCAN, at the relaxations' settings. That was set aside, so its forms here are only metastable, and a route through rebuilt ones might have a lower top. For the Al interstitial, in the perfect crystal: its lowest form has an atom on another element's site, and might come apart.", "r²SCAN": 1.56, "PBEsol": 1.38, "RPBE": 1.39}, {"member": "coincidence interface of NiAl(110) with two sheets of graphene", "note": "In the perfect crystal its lowest form is Al on Ni and what that has displaced, which in r²SCAN+rVV10 is 0.23 eV under the lowest listed one with no antisite. For the Al interstitial, at the interface: in RPBE+D4, the point that the search took for its top along [001] lies under its lowest form or another point of that route, so no barrier is given, nor any value that this route might decide. For the Al interstitial, at the interface: in RPBE+D4, the program warns that its dispersion energy at its highest point along [001] may not compare with other structures'. For the Al interstitial, in the perfect crystal: its lowest form has an atom on another element's site, and might come apart.", "r²SCAN+rVV10": 0.34, "rev-vdW-DF2": 0.38}], "agreement": {"margin": 0.05, "all methods": {"on_each_member's_sign": {"agree": 7, "disagree": 0}, "on_each_pair's_order": {"agree": 10, "disagree": 2, "too_close_to_tell": 3}}, "PBEsol against r²SCAN": {"on_each_member's_sign": {"agree": 6, "disagree": 0}, "on_each_pair's_order": {"agree": 13, "disagree": 0, "too_close_to_tell": 2}, "mean_difference": -0.0633, "mean_absolute_difference_as_percent_of_the_mean_size": 5.9, "mean_absolute_difference_in_changes_between_members_as_percent_of_their_mean_size": 18.4}, "RPBE against r²SCAN": {"on_each_member's_sign": {"agree": 6, "disagree": 0}, "on_each_pair's_order": {"agree": 11, "disagree": 2, "too_close_to_tell": 2}, "mean_difference": -0.08, "mean_absolute_difference_as_percent_of_the_mean_size": 12.1, "mean_absolute_difference_in_changes_between_members_as_percent_of_their_mean_size": 29.9}}}, {"quantity": "activation energy of that mover's dilute flux in the easiest direction less the perfect crystal's, in eV (with the segregation energy counted)", "methods_and_checks": [{"for": ["coincidence interface of NiAl(110) with N-terminated wurtzite AlN(000-1)", "coincidence interface of NiAl(110) with O-terminated α-quartz SiO2(0001)", "coincidence interface of NiAl(110) with Ru(0001)", "coincidence interface of NiAl(110) with Si-terminated 3C-SiC(111)", "coincidence interface of NiAl(110) with Ta-terminated WC-type TaN(0001)", "coincidence interface of NiAl(110) with bcc Ta(110)"], "about": "r²SCAN forms and saddles in the DFT code, from a learned potential's search, with the other methods as single points on those structures, scaled to their own lattices. They're at 0 K, with one defect in a small periodic cell. Each migration barrier counts from the lowest state in its own cell, so an interface that binds the mover can have a higher one than the crystal and still carry more. A migration barrier leaves out the cost of forming the defect. Antisites weren't sought beside a guest, while one of the host's own defects stands for any small group that was found with that atom less or more. Guests weren't tried inside the liner or cap. This sort missed its lab check, of activation energies along wires' interfaces. Differences between liners or caps were off by 0.39 eV, or 128% of their measured size. Real liners and caps are often amorphous, and ours are crystals."}, {"for": ["coincidence interface of NiAl(110) with two sheets of graphene"], "about": "r²SCAN+rVV10 forms and saddles in the DFT code, from a learned potential's search, with the other methods as single points on those structures, scaled to their own lattices. They're at 0 K, with one defect in a small periodic cell. Each migration barrier counts from the lowest state in its own cell, so an interface that binds the mover can have a higher one than the crystal and still carry more. A migration barrier leaves out the cost of forming the defect. Antisites weren't sought beside a guest, while one of the host's own defects stands for any small group that was found with that atom less or more. Guests weren't tried inside the liner or cap. This sort missed its lab check, of activation energies along wires' interfaces. Differences between liners or caps were off by 0.39 eV, or 128% of their measured size. Real liners and caps are often amorphous, and ours are crystals."}], "members": [{"member": "coincidence interface of NiAl(110) with N-terminated wurtzite AlN(000-1)", "note": "At the interface its lowest form is Al on Ni and what that has displaced, which in r²SCAN is 0.34 eV under the lowest listed one with no antisite. In the perfect crystal its lowest form is Al on Ni and what that has displaced, which in r²SCAN is 0.22 eV under the lowest listed one with no antisite. For the Al interstitial, at the interface: its lowest form has an atom on another element's site, and might come apart. For the Al interstitial, at the interface: its highest hop along [1-10] moves 6 atoms at once, by 7.3 Å in all, in a cell only 8.1 Å wide, so its barrier may depend on that width. For the Al interstitial, in the perfect crystal: its lowest form has an atom on another element's site, and might come apart. The clean interface already has Ni on a site of the crystal's Al (2.8 Å from the plane). Sites here are named by their atoms in the clean cell. So a guest or vacancy in such an atom's place is really on the other sublattice, and its binding includes that antisite's removal, while the other element in its place restores the crystal's order.", "r²SCAN": -3.73, "PBEsol": -3.77, "RPBE": -3.34}, {"member": "coincidence interface of NiAl(110) with O-terminated α-quartz SiO2(0001)", "note": "In the perfect crystal its lowest form is Al on Ni and what that has displaced, which in r²SCAN is 0.22 eV under the lowest listed one with no antisite. For the Al interstitial, in the perfect crystal: its lowest form has an atom on another element's site, and might come apart. The clean interface already has Ni on sites of the crystal's Al (1.3 to 1.6 Å from the plane). Sites here are named by their atoms in the clean cell. So a guest or vacancy in such an atom's place is really on the other sublattice, and its binding includes that antisite's removal, while the other element in its place restores the crystal's order.", "r²SCAN": -5.15, "PBEsol": -4.92, "RPBE": -4.36}, {"member": "coincidence interface of NiAl(110) with Ru(0001)", "note": "At the interface its lowest form is Al on Ni and what that has displaced, which in r²SCAN is 0.11 eV under the lowest listed one with no antisite. In the perfect crystal its lowest form is Al on Ni and what that has displaced, which in r²SCAN is 0.22 eV under the lowest listed one with no antisite. For the Al interstitial, at the interface: its lowest form has an atom on another element's site, and might come apart. For the Al interstitial, at the interface: its highest hop along [1-10] moves 8 atoms at once, by 8.8 Å in all, in a cell only 8.1 Å wide, so its barrier may depend on that width. For the Al interstitial, in the perfect crystal: its lowest form has an atom on another element's site, and might come apart.", "r²SCAN": -2.73, "PBEsol": -2.7, "RPBE": -2.62}, {"member": "coincidence interface of NiAl(110) with Si-terminated 3C-SiC(111)", "note": "At the interface its lowest form is Al on Ni and what that has displaced, which in r²SCAN is 0.41 eV under the lowest listed one with no antisite. In the perfect crystal its lowest form is Al on Ni and what that has displaced, which in r²SCAN is 0.22 eV under the lowest listed one with no antisite. For the Al interstitial, at the interface: in this narrow cell it can travel through its periodic image, by a closed row of displaced atoms or by leaving a part of itself behind, which is no lone defect's route. Such forms, and the hops whose proposed paths do so, were set aside. For the Al interstitial, at the interface: its lowest form has an atom on another element's site, and might come apart. For the Al interstitial, at the interface: its route along [1-10] passes a form with an atom on another element's site, and such routes weren't sought systematically. For the Al interstitial, in the perfect crystal: its lowest form has an atom on another element's site, and might come apart.", "r²SCAN": -2.75, "PBEsol": -2.69, "RPBE": -2.54}, {"member": "coincidence interface of NiAl(110) with Ta-terminated WC-type TaN(0001)", "note": "In the perfect crystal its lowest form is Al on Ni and what that has displaced, which in r²SCAN is 0.22 eV under the lowest listed one with no antisite. For the Al interstitial, at the interface: its route along [001] passes a form with an atom on another element's site, and such routes weren't sought systematically. For the Al interstitial, in the perfect crystal: its lowest form has an atom on another element's site, and might come apart.", "r²SCAN": -2.12, "PBEsol": -2.13, "RPBE": -2.03}, {"member": "coincidence interface of NiAl(110) with bcc Ta(110)", "note": "In the perfect crystal its lowest form is Al on Ni and what that has displaced, which in r²SCAN is 0.22 eV under the lowest listed one with no antisite. For the Al interstitial, at the interface: the host can rebuild around it into a structure that is 0.22 eV lower in r²SCAN, at the relaxations' settings. That was set aside, so its forms here are only metastable, and a route through rebuilt ones might have a lower top. For the Al interstitial, in the perfect crystal: its lowest form has an atom on another element's site, and might come apart.", "r²SCAN": -1.73, "PBEsol": -1.91, "RPBE": -1.69}, {"member": "coincidence interface of NiAl(110) with two sheets of graphene", "note": "In the perfect crystal its lowest form is Al on Ni and what that has displaced, which in r²SCAN+rVV10 is 0.23 eV under the lowest listed one with no antisite. For the Al interstitial, at the interface: in RPBE+D4, the point that the search took for its top along [001] lies under its lowest form or another point of that route, so no barrier is given, nor any value that this route might decide. For the Al interstitial, at the interface: in RPBE+D4, the program warns that its dispersion energy at its highest point along [001] may not compare with other structures'. For the Al interstitial, in the perfect crystal: its lowest form has an atom on another element's site, and might come apart.", "r²SCAN+rVV10": -4.47, "rev-vdW-DF2": -3.94}], "agreement": {"margin": 0.05, "all methods": {"on_each_member's_sign": {"agree": 7, "disagree": 0}, "on_each_pair's_order": {"agree": 14, "disagree": 0, "too_close_to_tell": 1}}, "PBEsol against r²SCAN": {"on_each_member's_sign": {"agree": 6, "disagree": 0}, "on_each_pair's_order": {"agree": 14, "disagree": 0, "too_close_to_tell": 1}, "mean_difference": 0.015, "mean_absolute_difference_as_percent_of_the_mean_size": 3.0, "mean_absolute_difference_in_changes_between_members_as_percent_of_their_mean_size": 10.9}, "RPBE against r²SCAN": {"on_each_member's_sign": {"agree": 6, "disagree": 0}, "on_each_pair's_order": {"agree": 14, "disagree": 0, "too_close_to_tell": 1}, "mean_difference": 0.272, "mean_absolute_difference_as_percent_of_the_mean_size": 9.0, "mean_absolute_difference_in_changes_between_members_as_percent_of_their_mean_size": 21.6}}}]}